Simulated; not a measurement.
{"formula": "Y3Al2Si2", "space_group": "Immm", "property": "plasma frequency and Fermi velocity", "method": {"name": "r²SCAN", "program": "The DFT code and BoltzTraP2 26.3.1", "known_error": "In our tests on 28 metals, its plasma frequencies missed the measured ones by 13% in the median and were mostly too high, most of all in the magnets Fe and FeSn, at 1.7 and 2.6 times the measured."}, "notes": ["BoltzTraP2 interpolated the bands from 828 irreducible k-points. The sums over the Fermi surface are at 300 K, without spin–orbit coupling. The plasma frequency is Drude's, unscreened. All electrons are taken to have one mean free path λ, which isn't calculated. Correlations that make electrons heavier are left out.", "These are the figures of the magnetic order that is given, and can change much with that order."], "values": {"plasma_frequency_eV": 2.49, "rms_fermi_velocity_1e5_m_per_s": 4.07, "resistivity_times_mean_free_path_1e-16_ohm_m2": 35.7, "lowest_plasma_frequency_eV": 1.36, "highest_plasma_frequency_eV": 3.55, "resistivity_times_mean_free_path_along_best_axis_1e-16_ohm_m2": 18.9, "resistivity_times_mean_free_path_along_worst_axis_1e-16_ohm_m2": 95.5}, "structure": {"cell": {"a": 3.979, "b": 4.241, "c": 18.361}, "sites": [["Y", "2a", 0, 0, 0], ["Y", "4j", 0.5, 0, 0.1879], ["Al", "4i", 0, 0, 0.432], ["Si", "4j", 0.5, 0, 0.3523]], "relaxed_in": "r²SCAN", "starting_structure": "a guess, made by putting other elements into a structure that a learned potential had relaxed, and scaling its cell"}, "ground_state": {"method": "r²SCAN", "program": "dft", "energy_above_hull_meV_per_atom": 32, "magnetic_order": "antiferromagnetic"}, "notes_on_the_results": {"notes": ["The plasma frequency is 3.55 eV along a, 2.03 along b and 1.36 along c, with a root mean square of 2.49. On their own k-mesh, these sums have 0.32 states per eV and atom at the Fermi level.", "The resistivity times λ is 18.9 × 10⁻¹⁶ Ω m² along a, 48.4 along b and 95.5 along c, with a harmonic mean of 35.7.", "The remaining notes are on the crystal's structure and ground state.", "Each spin is spread over several atoms or lies between them. The spin density's absolute value adds up to 0.91 μB per formula unit, and the moments within atomic spheres, without their signs, to 0.32. The state that counts as parallel spins has a net moment of 0.64 μB per formula unit. DFT often gives a metal weak moments that the real one lacks, so this one's may not be real."]}, "run_times": {"this_property": ["r²SCAN single point with band energies, 2 runs (14 atoms, 320 k-points, spin-polarised): 2.2 min (bands at 136 k-points) and 2.5 min (bands at 60 k-points) on 4 vCPUs (Intel Xeon).", "r²SCAN single point with band energies, 5 runs (14 atoms, 320 k-points, spin-polarised): from 56 s (bands at 320 k-points) to 2.1 min (bands at 336 k-points) on 16 vCPUs (Intel Xeon), summing to 8.7 min.", "BoltzTraP2, band interpolation and Boltzmann transport, 4 runs (14 atoms, 14 bands): from 4 s (60 irreducible k-points) to 10 s (828 irreducible k-points) on 4 vCPUs (AMD EPYC), summing to 24 s.", "Together these used 2.6 vCPU-hours."]}}